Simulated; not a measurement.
{"property": "nucleation of a metal on a surface: a small cluster, flat against heaped", "metal": "Al", "atoms": 4, "substrate": "monolayer MoTe₂", "series": ["Al clusters on monolayer MoTe₂, by the number of atoms", "Clusters of 4 atoms on monolayer MoTe₂, by the metal", "Clusters of 4 Al atoms, by the substrate"], "slab": "It's one free-standing layer. Its cell has 48 atoms.", "method": "Plane-wave PAW DFT in our DFT code, with a dipole correction, a 2×2 k-mesh and 0.03 eV of Gaussian smearing, from which the energies are extrapolated to none. r²SCAN+rVV10 (cutoff 450 eV) chose the structures. PBEsol (420 eV) and rev-vdW-DF2 (420 eV) relaxed those again wherever they give a value, with no wider search. Each of these has its own lattice constant. HSE06+D3(BJ) (420 eV) gives single points on r²SCAN+rVV10's structures. r²SCAN+rVV10 in VASP (600 eV) gives single points on r²SCAN+rVV10's structures, for which two starts of the spins were tried. In our DFT code each final energy had a search for lower electronic states with collinear spins, which doesn't try every magnetic order. There is no spin–orbit, zero-point or thermal term, and no vibrations were calculated. The free atom is in each method's lowest state, which needn't be the real atom's.", "search": "The learned potentials PET-MAD-S v1.6.0 and PET-OMat-S v1.0.0 (with D3) and a third one relaxed 450 random, grown and altered starts, and any that split or came within 4.3 Å of its periodic image was dropped. r²SCAN+rVV10 at 450 eV on a 1×1 k-mesh shifted off Γ began to relax 18 of their low structures, and went on with 7, of which 2 had the full settings. A potential also chose some of the relaxations' steps, but every structure here ends on DFT's own forces (at most 0.06 eV/Å, or 0.08 in the other relaxed methods).", "definitions": "A cluster is heaped if an atom sits on top of others, or stands over 1.2 Å above one and clearly further from the slab, so an upright one counts. Any other is called flat, and can be tilted, puckered or even three-dimensional. Either may be a saddle. One under which a bond of the slab has parted counts apart, as reacted. Reactions, alloying and defects weren't searched for. But for their difference, the energies are of the lower of flat and heaped, and a positive binding is a gain.", "known_errors": "This method missed our own marks against measurements. In r²SCAN+rVV10, dimers' binding on metals had a median error of 47% (0.09 eV; always guessing the measured median gives 34%), too strong in 6 of 14, with the right sign in 10 of 11 changes over 0.1 eV. Lone atoms' binding, nearly all on metals, had a median error of 26% (0.53 eV; always guessing the measured median gives 15%), too strong in 21 of 26, with the right sign in 48 of 62 changes over 0.1 eV. Whether the flat cluster of six is the lower gave the observed wetting in 50 of 59 pairs, and wrongly said 'wets' in 9 and 'does not wet' in 0, while guessing that metals alone are wetted gets 50. No nitride, silica or passivated face was among these. A search of twice the effort from another seed, on 25 random pairs of this sort, ended over 0.1 eV lower for 8 of 129 structures and as much higher for 1 (by at most 1.2 eV, or 11% of that one's binding against free atoms). It found 6 forms that the first hadn't, and missed 3. With a denser mesh (and a metal one layer thicker) or a wider sheet, the binding per atom of 12 clusters of four against free atoms moved by at most 0.09 eV (2%). Heaped less flat moved by at most 0.11 eV (10% of its mean size), but for one case whose new search missed the lowest heap, by 2.0 eV.", "doubts": ["Some of these results are doubtful; see the notes after them."], "energies_eV": {"heaped less flat, for the whole cluster (positive if flat is lower)": {"r²SCAN+rVV10": 0.46, "PBEsol": 0.43, "rev-vdW-DF2": 0.64, "HSE06+D3(BJ)": 0.56, "r²SCAN+rVV10 in VASP": 0.46}, "binding per atom, against lone adatoms": {"r²SCAN+rVV10": 0.7, "PBEsol": 0.72, "rev-vdW-DF2": 0.69, "HSE06+D3(BJ)": 0.41}, "binding of the last atom, against a lone adatom": {"r²SCAN+rVV10": 1.46, "PBEsol": 1.6, "rev-vdW-DF2": 1.51}, "energy per atom over the bulk metal": {"r²SCAN+rVV10": 1.6, "PBEsol": 1.52, "rev-vdW-DF2": 1.33}, "binding per atom, against free atoms": {"r²SCAN+rVV10": 2.14, "PBEsol": 2.29, "rev-vdW-DF2": 2.02, "HSE06+D3(BJ)": 2.24, "r²SCAN+rVV10 in VASP": 2.15}, "binding against two clusters, of 2 and 2 atoms": {"r²SCAN+rVV10": 2.13, "PBEsol": 1.88, "rev-vdW-DF2": 1.86, "HSE06+D3(BJ)": 1.52}}, "agreement_on_the_sign": {"heaped less flat, for the whole cluster (positive if flat is lower)": "all 4 methods agree", "binding per atom, against lone adatoms": "all 4 methods agree"}, "structures_in_r²SCAN+rVV10": {"surface_cell_ang": [[14.16, 0.0], [7.08, 12.26]], "flat": {"shape": "planar", "raised_atoms": 0, "distances_between_neighbours_ang": [2.59, 2.59, 2.68, 2.68, 3.48], "each_atom's_nearest_in_the_slab_ang": ["Te 2.81", "Te 3.11, Te 3.34, Te 3.35", "Te 2.81", "Te 2.80"], "heights_over_the_clean_slab's_highest_atom_but_H_ang": [2.74, 2.51, 2.67, 2.67], "largest_move_of_a_slab_atom_but_H_ang": 0.09, "bader_charge_e": 0.81, "atoms'_Hirshfeld_moments_muB": [0.0, 0.0, 0.0, 0.0], "moment_of_the_cell_muB": 0.0, "highest_filled_and_lowest_empty_level_on_the_mesh_from_the_vacuum_eV": [-4.7, -4.01], "binding_within_the_cluster_lifted_off_and_frozen_eV": 6.33, "binding_of_that_frozen_cluster_to_the_slab_eV": 2.23, "distance_to_its_periodic_image_ang": 10.7, "atoms_from_its_middle_ang": ["Al -0.01 -2.00 0.09", "Al 0.01 1.94 -0.14", "Al 1.74 0.03 0.02", "Al -1.74 0.04 0.02"], "nearest_slab_atoms_ang": ["Te -1.74 0.69 -2.70", "Te 1.74 0.69 -2.70", "Te 0.00 -2.29 -2.70", "Te 0.00 3.75 -2.66"]}, "heaped": {"shape": "three-dimensional", "raised_atoms": 1, "distances_between_neighbours_ang": [2.55, 2.56, 2.63, 2.8, 2.92, 2.93], "each_atom's_nearest_in_the_slab_ang": ["Te 4.73", "Te 2.98, Te 3.04, Te 3.35", "Te 2.91, Te 2.93", "Te 2.96, Te 3.09, Te 3.38"], "heights_over_the_clean_slab's_highest_atom_but_H_ang": [4.31, 2.35, 2.29, 2.37], "largest_move_of_a_slab_atom_but_H_ang": 0.06, "bader_charge_e": 0.99, "atoms'_Hirshfeld_moments_muB": [0.1, 0.4, 0.3, 0.4], "moment_of_the_cell_muB": 2.0, "highest_filled_and_lowest_empty_level_on_the_mesh_from_the_vacuum_eV": [-4.36, -4.04], "binding_within_the_cluster_lifted_off_and_frozen_eV": 6.17, "binding_of_that_frozen_cluster_to_the_slab_eV": 1.93, "distance_to_its_periodic_image_ang": 11.2, "atoms_from_its_middle_ang": ["Al -0.02 -0.01 1.48", "Al 0.02 1.64 -0.48", "Al -1.46 -0.88 -0.54", "Al 1.46 -0.76 -0.46"], "nearest_slab_atoms_ang": ["Te -0.07 -2.10 -2.78", "Te -1.84 0.97 -2.78", "Te 1.73 0.98 -2.83", "Te -3.61 -2.10 -2.80", "Te -0.07 4.05 -2.82", "Te 3.48 -2.10 -2.82"]}}, "states_in_HSE06+D3(BJ)": {"flat": {"moment_of_the_cell_muB": 0.0, "highest_filled_and_lowest_empty_level_on_the_mesh_from_the_vacuum_eV": [-4.73, -3.82]}, "heaped": {"moment_of_the_cell_muB": 2.0, "highest_filled_and_lowest_empty_level_on_the_mesh_from_the_vacuum_eV": [-4.39, -3.89]}, "clean slab": {"band_edges_from_the_vacuum_on_a_3x3_mesh_through_Gamma_eV": [-5.21, -3.7]}, "D3's_part_of_heaped_less_flat_which_can_jump_with_coordination_eV": 0.1}, "lone_adatom": {"binding_against_the_free_atom_eV": {"r²SCAN+rVV10": 1.44, "PBEsol": 1.57, "rev-vdW-DF2": 1.33, "HSE06+D3(BJ)": 1.83}, "in_r²SCAN+rVV10": {"each_atom's_nearest_in_the_slab_ang": ["Te 2.87, Te 2.87, Te 2.92"], "heights_over_the_clean_slab's_highest_atom_but_H_ang": [1.95], "largest_move_of_a_slab_atom_but_H_ang": 0.21, "bader_charge_e": 0.74, "atoms'_Hirshfeld_moments_muB": [0.0], "moment_of_the_cell_muB": 1.0, "highest_filled_and_lowest_empty_level_on_the_mesh_from_the_vacuum_eV": [-4.07, -3.67]}}, "free_atom's_unpaired_electrons": {"r²SCAN+rVV10": 1.0, "PBEsol": 1.0, "rev-vdW-DF2": 1.0, "HSE06+D3(BJ)": 1.0, "r²SCAN+rVV10 in VASP": 1.0}, "bulk_metal_cohesive_energy_eV": {"r²SCAN+rVV10": 3.74, "PBEsol": 3.81, "rev-vdW-DF2": 3.35}, "clean_slab_in_r²SCAN+rVV10": {"band_edges_from_the_vacuum_on_a_3x3_mesh_through_Gamma_eV": [-5.07, -3.9]}, "other_runs": "Those of the lone adatom, the clean slab and the other references are in this pair's record of two atoms, and each smaller cluster's in its own.", "notes_on_the_results": {"doubts": ["The program questioned the state or energy of the lone adatom in HSE06+D3(BJ) (dispersion_reference_change), the heaped cluster of 3 in r²SCAN+rVV10 (unconfirmed_state) and the heaped cluster in HSE06+D3(BJ) (unconfirmed_state)."]}, "run_times": ["relaxations with a learned potential, and not DFT, 5 runs (52 atoms): 2 to 18 s each on one shared H100.", "search for a cluster's structures on the learned potential PET-MAD-S v1.6.0 (52 atoms): 141 s on 8 vCPUs (AMD EPYC).", "search for a cluster's structures on the learned potential PET-OMat-S v1.0.0 (52 atoms): 164 s on 8 vCPUs (AMD EPYC).", "r²SCAN+rVV10 points of a first look at a cluster, in our DFT code, 9 runs (52 atoms): 98 to 1,158 s each on 8 vCPUs (AMD EPYC, AMD EPYC 9755, Intel Xeon).", "r²SCAN+rVV10 points of a first look at a cluster (first steps chosen on PET-OMat-S v1.0.0, corrected to them), in our DFT code, 3 runs (52 atoms): 135 to 227 s each on 8 vCPUs (AMD EPYC).", "r²SCAN+rVV10 points of a first look at a cluster (first steps chosen on PET-MAD-S v1.6.0, corrected to them), in our DFT code, 6 runs (52 atoms): 144 to 305 s each on 8 vCPUs (AMD EPYC, AMD EPYC 9755).", "r²SCAN+rVV10 points that relax a cluster (first steps chosen on PET-OMat-S v1.0.0, corrected to them), in our DFT code (52 atoms): 54 s on 8 vCPUs (AMD EPYC 9755).", "r²SCAN+rVV10 points that relax a cluster, in our DFT code, 4 runs (52 atoms): 92 to 1,951 s each on 8 vCPUs (AMD EPYC 9755, Intel Xeon).", "r²SCAN+rVV10 points that relax a cluster (first steps chosen on PET-MAD-S v1.6.0, corrected to them), in our DFT code, 2 runs (52 atoms): 132 to 187 s each on 8 vCPUs (AMD EPYC, AMD EPYC 9755).", "r²SCAN+rVV10 points that relax a cluster, with the search for lower states, in our DFT code, 2 runs (52 atoms): 661 to 1,429 s each on 16 vCPUs (AMD EPYC, Intel Xeon).", "PBEsol points that relax a cluster, with the search for lower states, in our DFT code, 2 runs (52 atoms): 183 to 619 s each on 16 vCPUs (AMD EPYC, Intel Xeon).", "rev-vdW-DF2 points that relax a cluster, with the search for lower states, in our DFT code, 2 runs (52 atoms): 187 to 420 s each on 16 vCPUs (AMD EPYC, Intel Xeon).", "HSE06+D3(BJ) single point of a cluster on its slab, with the search for lower states, in our DFT code, 2 runs (52 atoms): 57 to 160 s each on one H100.", "r²SCAN+rVV10 single points of a cluster lifted off its slab, with the search for lower states, in our DFT code, 2 runs (4 atoms): 218 to 239 s each on 8 vCPUs (AMD EPYC)."]}